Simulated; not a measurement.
{"series": "Wet etching of Zr(OH)₃–OZr(OH)₃ by water", "what_changes": "the number of explicit waters", "about": "These values are gathered from the members' own records, and the series may have further members that aren't given here. A pair of members is compared in the methods that have both. The methods disagree on it if two put it in opposite orders, each by more than any stated margin, and it's otherwise too close to tell if one is within that margin. Signs are counted likewise. A percentage is null where the mean size is within the margin. Agreement between methods doesn't show that they're right.", "quantities": [{"quantity": "the free-energy barrier at 25 °C, in kJ/mol, as the largest rise from the separate reactants, their complex or an intermediate", "methods_and_checks": ["Each cluster is a free molecule, whose name gives the bond that breaks after a dash, or as atoms 1 and 2 of its SMILES, and one step's rate isn't a film's etch rate. The functionals' values are def2-TZVPD single points by PySCF 2.15.1, in SMD water unless another continuum is named, on B3LYP-D4's structures, which a learned potential proposed, and with B3LYP-D4's vibrations. Any CCSD(T) is Psi4 1.11's DLPNO, with MP2's correction to the basis limit and ωB97M-V's solvation. The separate reactants are the cluster alone, and the etchant with its waters, each at 1 mol/L but for water, which is pure. Every method's barrier is along the path whose top is the lowest found by ωB97M-V, though it may start from a minimum beside that path, and every method's highest free energy is on that same path, which needn't be the lowest by the other methods. These calculations missed their check against measurements. ωB97M-V's barriers are 13 kJ/mol (17%) off on average for molecules in water, and order 49 of 53 clearly different pairs rightly, but its differences are about as far off as the measured ones are large. Against films' etch rates it's 27 kJ/mol (30%) off for Si, Ge and their compounds, and 44 (54%) too low for metals' oxides. It orders only 24 of 35 clear pairs of films rightly, and wrongly makes nitride faster than silica in dilute HF, and Ge slower than Si in H₂O₂.", "A metal starts with at most four neighbours here, fewer than it has in many solids, and so may react far more easily than its film. Its levels include its uptake of water, which is taken to be fast, so they aren't like for like with a nonmetal's. It can take up only the case's own few waters, which it shares with any second metal, so it may still have too few."], "members": [{"member": "no further water molecules", "note": "Hydrolysis.", "ωB97M-V": 54.4, "PBE0-D3(BJ)": 52.9, "r²SCAN-D4": 53.9, "LC-ωPBE-D3(BJ)": 54.4, "ωB97M-V in C-PCM": 72.7}, {"member": "1 further water molecule", "note": "Hydrolysis.", "ωB97M-V": 50.1, "PBE0-D3(BJ)": 45.9, "r²SCAN-D4": 49.2, "LC-ωPBE-D3(BJ)": 48.6, "ωB97M-V in C-PCM": 54.6}, {"member": "2 further water molecules", "note": "Hydrolysis. Its record lists a doubt.", "ωB97M-V": 50.7, "PBE0-D3(BJ)": 42.4, "r²SCAN-D4": 44.8, "LC-ωPBE-D3(BJ)": 48.5, "ωB97M-V in C-PCM": 75.1}, {"member": "3 further water molecules", "note": "Hydrolysis.", "ωB97M-V": 52.9, "PBE0-D3(BJ)": 45.8, "r²SCAN-D4": 46.9, "LC-ωPBE-D3(BJ)": 51.5, "ωB97M-V in C-PCM": 58.6}, {"member": "4 further water molecules", "note": "Hydrolysis.", "ωB97M-V": 51.0, "PBE0-D3(BJ)": 44.9, "r²SCAN-D4": 45.4, "LC-ωPBE-D3(BJ)": 50.3, "ωB97M-V in C-PCM": 59.0}, {"member": "6 further water molecules", "note": "Hydrolysis.", "ωB97M-V": 46.2, "PBE0-D3(BJ)": 36.4, "r²SCAN-D4": 37.9, "LC-ωPBE-D3(BJ)": 42.8, "ωB97M-V in C-PCM": 59.1}], "agreement": {"margin": 4.0, "all methods": {"on_each_member's_sign": {"agree": 6, "disagree": 0}, "on_each_pair's_order": {"agree": 3, "disagree": 2, "too_close_to_tell": 10}}, "PBE0-D3(BJ) against ωB97M-V": {"on_each_member's_sign": {"agree": 6, "disagree": 0}, "on_each_pair's_order": {"agree": 5, "disagree": 0, "too_close_to_tell": 10}, "mean_difference": -6.17, "mean_absolute_difference_as_percent_of_the_mean_size": 12.1, "mean_absolute_difference_in_changes_between_members_as_percent_of_their_mean_size": null}, "r²SCAN-D4 against ωB97M-V": {"on_each_member's_sign": {"agree": 6, "disagree": 0}, "on_each_pair's_order": {"agree": 5, "disagree": 0, "too_close_to_tell": 10}, "mean_difference": -4.53, "mean_absolute_difference_as_percent_of_the_mean_size": 8.9, "mean_absolute_difference_in_changes_between_members_as_percent_of_their_mean_size": null}, "LC-ωPBE-D3(BJ) against ωB97M-V": {"on_each_member's_sign": {"agree": 6, "disagree": 0}, "on_each_pair's_order": {"agree": 5, "disagree": 0, "too_close_to_tell": 10}, "mean_difference": -1.53, "mean_absolute_difference_as_percent_of_the_mean_size": 3.0, "mean_absolute_difference_in_changes_between_members_as_percent_of_their_mean_size": null}, "ωB97M-V in C-PCM against ωB97M-V": {"on_each_member's_sign": {"agree": 6, "disagree": 0}, "on_each_pair's_order": {"agree": 3, "disagree": 0, "too_close_to_tell": 12}, "mean_difference": 12.3, "mean_absolute_difference_as_percent_of_the_mean_size": 24.2, "mean_absolute_difference_in_changes_between_members_as_percent_of_their_mean_size": null}}}, {"quantity": "the path's highest free energy above the separate reactants at 25 °C, in kJ/mol", "methods_and_checks": ["Each cluster is a free molecule, whose name gives the bond that breaks after a dash, or as atoms 1 and 2 of its SMILES, and one step's rate isn't a film's etch rate. The functionals' values are def2-TZVPD single points by PySCF 2.15.1, in SMD water unless another continuum is named, on B3LYP-D4's structures, which a learned potential proposed, and with B3LYP-D4's vibrations. Any CCSD(T) is Psi4 1.11's DLPNO, with MP2's correction to the basis limit and ωB97M-V's solvation. The separate reactants are the cluster alone, and the etchant with its waters, each at 1 mol/L but for water, which is pure. Every method's barrier is along the path whose top is the lowest found by ωB97M-V, though it may start from a minimum beside that path, and every method's highest free energy is on that same path, which needn't be the lowest by the other methods. These calculations missed their check against measurements. ωB97M-V's barriers are 13 kJ/mol (17%) off on average for molecules in water, and order 49 of 53 clearly different pairs rightly, but its differences are about as far off as the measured ones are large. Against films' etch rates it's 27 kJ/mol (30%) off for Si, Ge and their compounds, and 44 (54%) too low for metals' oxides. It orders only 24 of 35 clear pairs of films rightly, and wrongly makes nitride faster than silica in dilute HF, and Ge slower than Si in H₂O₂.", "A metal starts with at most four neighbours here, fewer than it has in many solids, and so may react far more easily than its film. Its levels include its uptake of water, which is taken to be fast, so they aren't like for like with a nonmetal's. It can take up only the case's own few waters, which it shares with any second metal, so it may still have too few."], "members": [{"member": "no further water molecules", "ωB97M-V": 38.1, "PBE0-D3(BJ)": 41.3, "r²SCAN-D4": 36.9, "LC-ωPBE-D3(BJ)": 40.7, "ωB97M-V in C-PCM": 40.8}, {"member": "1 further water molecule", "ωB97M-V": 19.3, "PBE0-D3(BJ)": 25.0, "r²SCAN-D4": 15.8, "LC-ωPBE-D3(BJ)": 21.9, "ωB97M-V in C-PCM": 4.7}, {"member": "2 further water molecules", "ωB97M-V": -13.4, "PBE0-D3(BJ)": -1.0, "r²SCAN-D4": -16.2, "LC-ωPBE-D3(BJ)": -11.9, "ωB97M-V in C-PCM": -28.9}, {"member": "3 further water molecules", "ωB97M-V": -35.6, "PBE0-D3(BJ)": -12.7, "r²SCAN-D4": -34.3, "LC-ωPBE-D3(BJ)": -33.0, "ωB97M-V in C-PCM": -73.4}, {"member": "4 further water molecules", "ωB97M-V": -41.2, "PBE0-D3(BJ)": -17.9, "r²SCAN-D4": -42.0, "LC-ωPBE-D3(BJ)": -37.7, "ωB97M-V in C-PCM": -77.4}, {"member": "6 further water molecules", "ωB97M-V": -54.9, "PBE0-D3(BJ)": -37.9, "r²SCAN-D4": -58.8, "LC-ωPBE-D3(BJ)": -57.4, "ωB97M-V in C-PCM": -89.9}], "agreement": {"margin": 4.0, "all methods": {"on_each_member's_sign": {"agree": 5, "disagree": 0, "too_close_to_tell": 1}, "on_each_pair's_order": {"agree": 14, "disagree": 0, "too_close_to_tell": 1}}, "PBE0-D3(BJ) against ωB97M-V": {"on_each_member's_sign": {"agree": 5, "disagree": 0, "too_close_to_tell": 1}, "on_each_pair's_order": {"agree": 15, "disagree": 0}, "mean_difference": 14.1, "mean_absolute_difference_as_percent_of_the_mean_size": 41.7, "mean_absolute_difference_in_changes_between_members_as_percent_of_their_mean_size": 23.4}, "r²SCAN-D4 against ωB97M-V": {"on_each_member's_sign": {"agree": 6, "disagree": 0}, "on_each_pair's_order": {"agree": 15, "disagree": 0}, "mean_difference": -1.82, "mean_absolute_difference_as_percent_of_the_mean_size": 6.7, "mean_absolute_difference_in_changes_between_members_as_percent_of_their_mean_size": 5.3}, "LC-ωPBE-D3(BJ) against ωB97M-V": {"on_each_member's_sign": {"agree": 6, "disagree": 0}, "on_each_pair's_order": {"agree": 15, "disagree": 0}, "mean_difference": 1.72, "mean_absolute_difference_as_percent_of_the_mean_size": 7.6, "mean_absolute_difference_in_changes_between_members_as_percent_of_their_mean_size": 5.0}, "ωB97M-V in C-PCM against ωB97M-V": {"on_each_member's_sign": {"agree": 6, "disagree": 0}, "on_each_pair's_order": {"agree": 14, "disagree": 0, "too_close_to_tell": 1}, "mean_difference": -22.7, "mean_absolute_difference_as_percent_of_the_mean_size": 70.0, "mean_absolute_difference_in_changes_between_members_as_percent_of_their_mean_size": 42.9}}}]}